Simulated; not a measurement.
{"material": "P4mm PbTiO₃(100) on I4mm BaSrTi₂O₆(110) [perovskite (100)]", "family": "junctions of semiconductors and insulators", "design": {"substrate": "BaSrTi2O6", "film": "PbTiO3", "fit": 1}, "method": "One abrupt interface between two stoichiometric slabs in vacuum, at 0 K, with the film strained to the substrate. Indices are on the axes of each space group's standard setting. Each crystal was relaxed beforehand in r²SCAN+rVV10 in VASP. The learned potential PET-MAD ranked its faces and endings, and with D3 chose the arrangement, and but for magnetic metals and some other magnets set the film's thinning and inner displacements and each slab's far face, which DFT holds as they are. r²SCAN+rVV10 in our DFT code (PAW, 480 eV, dipole correction) relaxed up to 6 Å on each side of the interface, and the same atoms of each slab alone, for up to three pairs of endings. The values are those of the pair with the highest work of separation less the cost of its two cuts, which is the potential's less what the bare slabs gain in DFT. Band edges are those of the unstrained bulk crystals in HSE06, plus any spin–orbit shift from r²SCAN in VASP, lined up by the atoms' potentials in each slab's middle, and followed to the interface along any field there.", "check_against_measurements": {"summary": "The valence offsets were compared with published measurements on 103 pairs, whatever face was measured, and the conduction offsets on 40, many of them derived from measured gaps. They were 0.91 and 0.93 eV off (root mean square). Half of the valence offsets were within 0.38 eV, but 19 missed by over 1 eV, and the worst by 3.9 eV. Sorted afterwards, those with a face that is said to be made neutral by a partly filled plane, or with a warning of a field, did no better than predicting no change, and those with a gap of over 6 eV were about 1.2 eV off. The work and the dipole are unchecked. About a fifth of the library was added after this comparison: most of its magnets, ordered alloys and semimetals, every crystal of over 24 atoms, and those with Pr, Nd or a noble gas.", "properties": {"valence offset": {"bar": "missed, with a mean error in a change of 0.92 eV, against a bar of 0.35 and 1.76 for predicting no change", "least_change_taken_as_resolved": "0.95 eV"}, "conduction offset": {"bar": "missed, with a mean error in a change of 0.70 eV, against a bar of 0.35 and 1.42 for predicting no change", "least_change_taken_as_resolved": "0.95 eV"}}}, "known_limit": "Our DFT code often warns that a k-mesh, which is shifted off Γ, lacks the crystal's symmetry. For 107 bulk crystals with that warning, the HSE06 gaps were within 0.1 eV of VASP's. Its effect on the slabs is untested.", "warnings": ["BaSrTi₂O₆ is a small ordered cell, which stands for a crystal whose mixed atoms are usually disordered. Its gap and band edges may differ from a random one's by a few tenths of an eV.", "Nothing tests how far the two crystals would react in time, or whether this interface could be grown. Other faces, endings or oxygen contents can give very different values."], "substrate": {"formula": "BaSrTi2O6", "space_group": "I4mm", "lattice_lengths_A": [5.577, 5.577, 7.928], "face": "(110)", "cells_in_the_ending": 1, "outer_planes_before_relaxing": "BaSrO₂, Ti₂O₄ at 2.0 Å", "on_the_relaxed_bare_face": "each element's outermost atom lies at a depth of 0.0 Å for Ba, 0.0 Å for O, 0.3 Å for Sr and 1.9 Å for Ti", "hse06_gap_eV": 3.31, "r2scan_rvv10_gap_without_spin_orbit_coupling_eV": 2.23, "spin_orbit_coupling_included": true, "bare_ionisation_energy_eV": 4.18, "bare_electron_affinity_eV": 0.87}, "film": {"formula": "PbTiO3", "space_group": "P4mm", "lattice_lengths_A": [3.895, 3.895, 4.133], "face": "(100)", "cells_in_the_ending": 1, "outer_planes_before_relaxing": "TiO₂, PbO at 1.9 Å", "on_the_relaxed_bare_face": "each element's outermost atom lies at a depth of 0.0 Å for O, 0.1 Å for Ti and 1.8 Å for Pb", "note": "The lattice lengths are the unstrained crystal's, and the bare levels the strained film's.", "hse06_gap_eV": 2.86, "r2scan_rvv10_gap_without_spin_orbit_coupling_eV": 2.0, "spin_orbit_coupling_included": true, "bare_ionisation_energy_eV": 6.2, "bare_electron_affinity_eV": 3.34}, "fit": "2 cells of PbTiO₃(100) on 1 of BaSrTi₂O₆(110), with [01-1] along [1-11], in 31.3 Å² and 100 atoms; the film is strained by +1.2% and −4.1% in the plane and +1.1% along its normal", "values": {"valence_offset_eV": 0.8, "conduction_offset_eV": 0.36, "work_of_separation_J_per_m2": 2.69, "shortest_distance_across_A": 1.97, "interface_dipole_eV": 2.83, "alignment": "staggered (type II), with the lower conduction edge in BaSrTi₂O₆ and the higher valence edge in PbTiO₃"}, "standard_errors": {}, "definitions": {"valence_offset_eV": "The film's valence edge less the substrate's.", "conduction_offset_eV": "The film's conduction edge less the substrate's.", "work_of_separation_J_per_m2": "The energy to part the interface into two relaxed slabs, with the film still strained.", "shortest_distance_across_A": "The shortest distance between an atom of the substrate and one of the film.", "interface_dipole_eV": "How far joining raises the film's levels against the substrate's, from where a common vacuum level puts them."}, "search": ["the learned potential PET-MAD, with D3's dispersion, relaxed 64 placings of 4 pairs of endings, and has a work of separation of 2.72 J/m² for this one", "BaSrTi₂O₆ ends, before relaxing and in one cell of its face, in BaSrO₂, Ti₂O₄ at 2.0 Å", "PbTiO₃ ends, before relaxing and in one cell of its face, in TiO₂, PbO at 1.9 Å", "BaSrTi₂O₆'s indices are on its ordered cell's axes, and its (110) is the (100) face of its parent perovskite"], "other_endings": ["in the same DFT with BaSrTi₂O₆ ending in Ti₂O₄, BaSrO₂ at 2.0 Å, which ranks 0.24 J/m² behind: valence offset +0.83 eV, conduction offset +0.38 eV, dipole −0.28 eV and work of separation 2.45 J/m², with a bare ionisation energy of 7.31 eV for BaSrTi₂O₆ and O–Ti nearest across (its joined cell's furthest atom, of O, moved 0.21 Å)", "in the same DFT with BaSrTi₂O₆ ending in Ti₂O₄, BaSrO₂ at 2.0 Å and PbTiO₃ ending in PbO, TiO₂ at 1.9 Å, which ranks 0.55 J/m² behind: valence offset +0.73 eV, conduction offset +0.28 eV, dipole −1.39 eV and work of separation 2.12 J/m², with a bare ionisation energy of 7.31 eV for BaSrTi₂O₆, a bare ionisation energy of 5.19 eV for PbTiO₃ and O–Ti nearest across (its joined cell's furthest atom, of Ti, moved 0.17 Å)"], "bonding": "shortest distance across 1.97 Å (Ti–O, the film's atom first); contacts within 1.17 times their covalent radii and 0.7 Å of both atoms' shortest: Ti–O 6.4 per nm² at 1.97 Å, O–Sr 12.8 per nm² at 2.69–2.88 Å, O–Ba 12.8 per nm² at 2.74–2.85 Å", "structure": {"cell_A": [[5.592, 0.0, 0.0], [-0.029, 5.591, 0.0], [0.0, 0.0, 50.4]], "symbols": "O Ti Ti O O O Ba Sr O O O Ti Ti O O O Ba Sr O O O Ti Ti O O O Ba Sr O O O Ti Ti O O O Ba Sr O O O Ti Ti O O O Ba Sr O O Pb O Ti O O Pb O Ti O O Pb O Ti O O Pb O Ti O O Pb O Ti O O Pb O Ti O O Pb O Ti O O Pb O Ti O O Pb O Ti O O Pb O Ti O O", "substrate_atoms": 50, "positions_from_the_learned_potential_A": [[1.27, 4.21, 6.54], [2.86, 0.03, 6.66], [0.06, 2.83, 6.66], [4.03, 4.24, 6.56], [1.28, 1.48, 6.56], [4.05, 1.43, 6.55], [5.58, 0.03, 8.46], [2.8, 2.83, 8.38], [5.5, 2.84, 8.52], [2.73, 0.04, 8.52], [4.1, 1.44, 10.49], [0.03, 2.81, 10.51], [2.85, 0.02, 10.51], [1.3, 1.45, 10.51], [4.09, 4.26, 10.49], [1.29, 4.23, 10.5], [2.76, 2.82, 12.46], [5.58, 0.01, 12.46], [2.74, 0.05, 12.46], [5.53, 2.85, 12.46], [1.32, 4.25, 14.43], [2.77, 5.59, 14.43], [-0.01, 2.79, 14.43], [4.11, 4.25, 14.43], [1.33, 1.46, 14.43], [4.13, 1.45, 14.44], [5.57, 0.02, 16.4], [2.77, 2.8, 16.4], [5.52, 2.84, 16.4], [2.75, 0.06, 16.4], [4.13, 1.45, 18.37], [-0.01, 2.79, 18.37], [2.77, 5.59, 18.37], [1.33, 1.46, 18.37], [4.11, 4.25, 18.37], [1.32, 4.25, 18.38], [2.74, 2.83, 20.34], [5.54, 0.03, 20.34], [2.77, 0.04, 20.34], [5.54, 2.84, 20.34], [1.37, 4.23, 22.32], [2.68, 0.06, 22.31], [5.46, 2.85, 22.3], [4.17, 4.22, 22.31], [1.38, 1.42, 22.31], [4.18, 1.43, 22.31], [5.54, 0.06, 24.27], [2.7, 2.88, 24.28], [5.56, 2.82, 24.28], [2.77, 0.02, 24.28], [2.6, 3.23, 43.82], [2.8, 5.5, 43.86], [2.71, 0.17, 42.0], [1.32, 1.33, 41.97], [4.22, 1.32, 41.97], [2.67, 3.11, 39.94], [2.77, 5.51, 39.97], [2.72, 0.18, 38.02], [1.35, 1.33, 38.02], [4.21, 1.33, 38.02], [2.63, 3.1, 36.05], [2.78, 5.51, 36.05], [2.72, 0.18, 34.08], [1.35, 1.33, 34.08], [4.21, 1.33, 34.08], [2.63, 3.1, 32.11], [2.78, 5.51, 32.11], [2.71, 0.17, 30.15], [1.36, 1.36, 30.15], [4.2, 1.34, 30.16], [2.65, 3.07, 28.16], [2.77, 5.53, 28.2], [2.72, 0.16, 26.24], [1.4, 1.41, 26.22], [4.17, 1.38, 26.25], [5.41, 0.43, 43.82], [0.01, 2.71, 43.86], [5.49, 2.96, 42.0], [4.1, 4.12, 41.97], [1.41, 4.12, 41.97], [5.48, 0.31, 39.94], [-0.01, 2.71, 39.97], [5.5, 2.97, 38.02], [4.13, 4.13, 38.02], [1.4, 4.13, 38.02], [5.44, 0.3, 36.05], [-0.0, 2.72, 36.05], [5.5, 2.97, 34.08], [4.13, 4.13, 34.08], [1.4, 4.13, 34.08], [5.44, 0.3, 32.11], [-0.0, 2.72, 32.11], [5.5, 2.97, 30.15], [4.15, 4.16, 30.15], [1.39, 4.14, 30.16], [5.45, 0.29, 28.22], [-0.01, 2.73, 28.2], [5.5, 2.94, 26.23], [4.12, 4.15, 26.21], [1.37, 4.17, 26.24]], "relaxed_positions_A": [[1.27, 4.21, 6.54], [2.86, 0.03, 6.66], [0.06, 2.83, 6.66], [4.03, 4.24, 6.56], [1.28, 1.48, 6.56], [4.05, 1.43, 6.55], [5.58, 0.03, 8.46], [2.8, 2.83, 8.38], [5.5, 2.84, 8.52], [2.73, 0.04, 8.52], [4.1, 1.44, 10.49], [0.03, 2.81, 10.51], [2.85, 0.02, 10.51], [1.3, 1.45, 10.51], [4.09, 4.26, 10.49], [1.29, 4.23, 10.5], [2.76, 2.82, 12.46], [5.58, 0.01, 12.46], [2.74, 0.05, 12.46], [5.53, 2.85, 12.46], [1.32, 4.25, 14.43], [2.77, 5.59, 14.43], [-0.01, 2.79, 14.43], [4.11, 4.25, 14.43], [1.33, 1.46, 14.43], [4.13, 1.45, 14.44], [5.57, 0.02, 16.4], [2.77, 2.8, 16.4], [5.52, 2.84, 16.4], [2.75, 0.06, 16.4], [4.13, 1.45, 18.37], [-0.01, 2.79, 18.37], [2.77, 5.59, 18.37], [1.33, 1.46, 18.37], [4.11, 4.25, 18.37], [1.32, 4.25, 18.38], [2.74, 2.83, 20.34], [5.54, 0.03, 20.34], [2.77, 0.04, 20.34], [5.54, 2.84, 20.34], [1.37, 4.23, 22.31], [2.69, 0.06, 22.31], [5.47, 2.85, 22.31], [4.17, 4.22, 22.31], [1.39, 1.42, 22.31], [4.18, 1.43, 22.3], [5.54, 0.06, 24.28], [2.7, 2.88, 24.28], [5.56, 2.82, 24.28], [2.77, 0.02, 24.28], [2.6, 3.23, 43.83], [2.79, 5.5, 43.87], [2.71, 0.17, 42.01], [1.32, 1.33, 41.98], [4.22, 1.32, 41.99], [2.66, 3.11, 39.96], [2.77, 5.51, 39.98], [2.72, 0.18, 38.03], [1.35, 1.33, 38.03], [4.21, 1.33, 38.03], [2.63, 3.1, 36.06], [2.78, 5.52, 36.06], [2.72, 0.18, 34.09], [1.35, 1.33, 34.09], [4.21, 1.33, 34.09], [2.63, 3.1, 32.12], [2.78, 5.52, 32.12], [2.71, 0.17, 30.16], [1.36, 1.36, 30.16], [4.2, 1.35, 30.16], [2.64, 3.06, 28.18], [2.77, 5.53, 28.2], [2.72, 0.15, 26.24], [1.4, 1.41, 26.22], [4.17, 1.38, 26.25], [5.41, 0.43, 43.83], [0.01, 2.71, 43.87], [5.49, 2.96, 42.01], [4.1, 4.13, 41.98], [1.41, 4.12, 41.99], [5.47, 0.31, 39.96], [-0.01, 2.71, 39.98], [5.5, 2.97, 38.03], [4.13, 4.13, 38.03], [1.4, 4.13, 38.03], [5.44, 0.3, 36.06], [-0.0, 2.72, 36.06], [5.5, 2.97, 34.09], [4.13, 4.13, 34.09], [1.4, 4.13, 34.09], [5.44, 0.3, 32.12], [-0.0, 2.72, 32.12], [5.5, 2.97, 30.16], [4.15, 4.17, 30.16], [1.39, 4.15, 30.17], [5.45, 0.28, 28.23], [-0.01, 2.74, 28.2], [5.5, 2.94, 26.24], [4.12, 4.15, 26.21], [1.37, 4.17, 26.23]], "largest_force_eV_per_A": 0.048}, "run_times": ["structure search with the learned potential PET-MAD and D3 (100 atoms): 338 s on 16 vCPUs (AMD EPYC).", "r²SCAN+rVV10 potentials and edges of a bulk crystal in our DFT code, 2 runs (5 to 10 atoms): 4 to 10 s each on 16 vCPUs (AMD EPYC).", "HSE06 band edges of a bulk crystal in our DFT code, 2 runs (5 to 10 atoms): 10 to 11 s each on 16 vCPUs (AMD EPYC).", "r²SCAN+rVV10 relaxation of a slab in our DFT code, 7 runs (50 to 100 atoms): 65 to 621 s each on 16 vCPUs (Intel Xeon).", "r²SCAN+rVV10 single point of a slab in our DFT code, 7 runs (50 to 100 atoms): 19 to 111 s each on 16 vCPUs (AMD EPYC, Intel Xeon)."]}